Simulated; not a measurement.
{"series": "Thermal ALD from NiCp(NO) and SiH4", "what_changes": "the film or its face", "about": "These values are gathered from the members' own records, and the series may have further members that aren't given here. A pair of members is compared in the methods that have both. The methods disagree on it if two put it in opposite orders, each by more than any stated margin, and it's otherwise too close to tell if one is within that margin. Signs are counted likewise. A percentage is null where the mean size is within the margin. Agreement between methods doesn't show that they're right.", "quantities": [{"quantity": "the lowest temperature at which the precursor by itself goes on depositing its metal, or a carbide, nitride, oxide or phosphide of it, in K", "methods_and_checks": ["Our own mean-field simulations of thermal ALD on one face of the film, every 25 °C from 50 to 650 °C, with rate constants from plane-wave DFT: rev-vdW-DF2's structures and vibrations, and each functional's single points. Doses are 10 Pa of the precursor for 2 s and 100 Pa of each co-reactant for 10 s. optB88-vdW is close kin to rev-vdW-DF2, and RPBE has no dispersion, which can give a molecule a false barrier to landing. The model has only the film's own surface and buries free carbon only where a quantity says so, so it can miss the decomposition that ends a real window. It assumes that by-products never return, so that an uphill cycle can run, that a dose of Si or B limits itself, and that just one layer of a compound film can react in a cycle, and mixes freely. It also assumes that H and a co-reactant's own species don't crowd the precursor's, though in DFT's layers they do. Many windows rest on that, so a note gives rev-vdW-DF2's value with shared crowding where it differs. Each cycle has its own list of steps, whose choice can change a carbon-bearing precursor's growth hundreds of times, and decide whether there is any. A full layer can jam, since a step's products need their whole size in it, which can give a false lack of growth. Growth can be very sensitive to those sizes: making one residue 7% smaller cut one cycle's a hundredfold, and giving fragments that differ only in H their own sizes, in place of one, moved some onsets by over 200 K, in several functionals alike. Growth counts as the film's where it's near its composition, the precursor doesn't go on depositing with its residues, and no one foreign solid stays favoured, with over one atom a nm² of its foreign elements on the face, through all the doses (in unlimited growth, the precursor's) of the last cycle, or of most of the last ones where they swing. One usually is after some dose, so a real film may be impure. Growth doesn't count as self-limited where a longer dose of the precursor, or of a co-reactant with Al or Zn, was found to raise the deposit steeply, to several layers. All four functionals put every checked deposition from a halide, a carbonyl or RuO4 too far uphill, by about half of its enthalpy's mean size, so a lack of growth, or etching, may be false even where they agree. This model missed our pass mark against published processes (70% of each outcome right, and temperatures within 50 K, better than guessing their median and 75% in order). So did an earlier version, whose cases guided its changes. It ran at its own doses, on flat faces, and is fitted to no case, but wasn't built blind to any. Growth counted, self-limited or not, at any temperature that the paper tried, unless one foreign solid stayed favoured. The figures are rev-vdW-DF2's. Its new cases are too few for a pass. Of 6 processes that grew the metal, it grew it in 3, but all of those are just old cases with one more dose. In 6 that grew an oxide or a nitride, it grew no metal, but nothing else either. For 7 precursors, its temperatures of decomposition were a mean 219 K from the published ones (42% of the absolute temperature; +162 K with its sign), or 120 K (23%; +40 K) if their carbon can become graphite, against 85 K for guessing their median. Many of the published ones are only upper bounds, and one is disputed. On the old cases, which are no test of the changes, it grew the metal in 19 of the 24 that did (RPBE in 4, and rev-vdW-DF2 in 2 if every adsorbate crowds every other), and wrongly in 3 of the 11 that didn't. It was off by 78 K (16%; +58 K) in 18 lowest reported temperatures of growth, against 47 K for guessing, and by 267 K (50%; +255 K) in 8 of decomposition, or 126 K (24%; +37 K) with graphite, against 86 K. Temperatures outside 50 to 650 °C count as those ends, and without graphite 9 of the 15 precursors didn't decompose below 650 °C. Most of the processes that grew the metal burn the ligands of Ru, Rh or Ir, and none confirms the model's growth from a chloride, or of a silicide or an aluminide. The model also missed our pass mark on published processes for Co, Cu, Ni, Pt, W and four nitrides, with no silicide or aluminide among them. They were listed beforehand, but the model was then changed after runs on closely related cycles, and a few weren't calculated. In rev-vdW-DF2 it grew the metal in 13 of 15 that did (7 if every adsorbate crowds every other, and 4 in RPBE), though two of those were only a Cu precursor's own decomposition. The count stayed at 13 until more of nitrogen's steps were added, which made it 14, but that came after these results had been seen, so the gain is no test. It grew the metal in just 2 of 12 more that had been set aside as poorer tests. It grew a conducting nitride in 2 of 10 that did, and only from 450 °C. Of 28 that gave an oxide, another nitride or nothing, it wrongly grew the conductor in 11 (4 with that crowding), and nothing in 14. With O₂ or O₃ as the only co-reactant, all 12 processes of Co, Cu, Ni and W really gave oxides, but it gave the metal in 7. It was off by a mean 122 K (23% of the absolute temperature; +89 K with its sign) in 11 lowest reported temperatures of growth, most of all on the nitrides, against 79 K for guessing their median. In 11 temperatures of decomposition, many only bounds and none on Cu or Ni, it was off by 264 K (51%; +264 K), or 135 K (26%; +84 K) with graphite, against 66 K. Those figures count as 650 °C the 2 that didn't grow below that, and the 7 that didn't decompose (1 with graphite)."], "members": [{"member": "NiSi(010)", "note": "With shared crowding, 848 K. Any metal from the precursor by itself grows at this compound face's rates, though it would soon cover the face, so such growth may be false. The precursor's carbon has no sink in the model's main runs, so any that stays shuts the face, and limits the growth by assumption. A lack of deposition by the precursor alone, or a window's upper end, is therefore no sign that it's stable. In the other limit, if its carbon can also become graphite with no barrier, which may be too easy, the precursor alone still stops up to 650 °C in rev-vdW-DF2. Other residues, or fragments that don't reach bare C, can still shut the face, so that is no sign of stability either.", "rev-vdW-DF2": 823.0, "r²SCAN+rVV10": 873.0, "optB88-vdW": 823.0, "RPBE": 823.0}, {"member": "NiSi(111)", "note": "No temperature can be given in rev-vdW-DF2, r²SCAN+rVV10, optB88-vdW and RPBE. With shared crowding, 823 K. The precursor's carbon has no sink in the model's main runs, so any that stays shuts the face, and limits the growth by assumption. A lack of deposition by the precursor alone, or a window's upper end, is therefore no sign that it's stable. In the other limit, if its carbon can also become graphite with no barrier, which may be too easy, the precursor alone still stops up to 650 °C in rev-vdW-DF2. Other residues, or fragments that don't reach bare C, can still shut the face, so that is no sign of stability either. Near or below the simulated amounts of N* and O*, DFT's layers rebuild the face or react, so their saturation is unsure, and a real face may go on reacting."}, {"member": "NiSi₂(111)", "note": "No temperature can be given in r²SCAN+rVV10, optB88-vdW and RPBE. Any metal from the precursor by itself grows at this compound face's rates, though it would soon cover the face, so such growth may be false. The precursor's carbon has no sink in the model's main runs, so any that stays shuts the face, and limits the growth by assumption. A lack of deposition by the precursor alone, or a window's upper end, is therefore no sign that it's stable. In the other limit, if its carbon can also become graphite with no barrier, which may be too easy, the precursor alone still stops up to 650 °C in rev-vdW-DF2. Other residues, or fragments that don't reach bare C, can still shut the face, so that is no sign of stability either. Near or below the simulated amounts of N* and O*, DFT's layers rebuild the face or react, so their saturation is unsure, and a real face may go on reacting.", "rev-vdW-DF2": 923.0}, {"member": "δ-Ni₂Si(100)", "note": "No temperature can be given in rev-vdW-DF2, r²SCAN+rVV10, optB88-vdW and RPBE. With shared crowding, 798 K. As the precursor lands, a ligand already lets go of much of its hold on the metal, so its binding includes that, and its first barriers aren't those of the whole molecule. Whether a search finds such a form is partly chance, and can make similar precursors' binding differ by over 2 eV. The precursor's carbon has no sink in the model's main runs, so any that stays shuts the face, and limits the growth by assumption. A lack of deposition by the precursor alone, or a window's upper end, is therefore no sign that it's stable. In the other limit, if its carbon can also become graphite with no barrier, which may be too easy, the precursor alone first goes on depositing at 475 °C in rev-vdW-DF2. Only bare C atoms and chains become graphite, so any other fragments can jam the face, and delay that by over 100 K."}]}, {"quantity": "the lowest temperature at which one dose of the precursor by itself leaves a C atom a nm² in broken ligands, in K", "methods_and_checks": ["Our own mean-field simulations of thermal ALD on one face of the film, every 25 °C from 50 to 650 °C, with rate constants from plane-wave DFT: rev-vdW-DF2's structures and vibrations, and each functional's single points. Doses are 10 Pa of the precursor for 2 s and 100 Pa of each co-reactant for 10 s. optB88-vdW is close kin to rev-vdW-DF2, and RPBE has no dispersion, which can give a molecule a false barrier to landing. The model has only the film's own surface and buries free carbon only where a quantity says so, so it can miss the decomposition that ends a real window. It assumes that by-products never return, so that an uphill cycle can run, that a dose of Si or B limits itself, and that just one layer of a compound film can react in a cycle, and mixes freely. It also assumes that H and a co-reactant's own species don't crowd the precursor's, though in DFT's layers they do. Many windows rest on that, so a note gives rev-vdW-DF2's value with shared crowding where it differs. Each cycle has its own list of steps, whose choice can change a carbon-bearing precursor's growth hundreds of times, and decide whether there is any. A full layer can jam, since a step's products need their whole size in it, which can give a false lack of growth. Growth can be very sensitive to those sizes: making one residue 7% smaller cut one cycle's a hundredfold, and giving fragments that differ only in H their own sizes, in place of one, moved some onsets by over 200 K, in several functionals alike. Growth counts as the film's where it's near its composition, the precursor doesn't go on depositing with its residues, and no one foreign solid stays favoured, with over one atom a nm² of its foreign elements on the face, through all the doses (in unlimited growth, the precursor's) of the last cycle, or of most of the last ones where they swing. One usually is after some dose, so a real film may be impure. Growth doesn't count as self-limited where a longer dose of the precursor, or of a co-reactant with Al or Zn, was found to raise the deposit steeply, to several layers. All four functionals put every checked deposition from a halide, a carbonyl or RuO4 too far uphill, by about half of its enthalpy's mean size, so a lack of growth, or etching, may be false even where they agree. This model missed our pass mark against published processes (70% of each outcome right, and temperatures within 50 K, better than guessing their median and 75% in order). So did an earlier version, whose cases guided its changes. It ran at its own doses, on flat faces, and is fitted to no case, but wasn't built blind to any. Growth counted, self-limited or not, at any temperature that the paper tried, unless one foreign solid stayed favoured. The figures are rev-vdW-DF2's. Its new cases are too few for a pass. Of 6 processes that grew the metal, it grew it in 3, but all of those are just old cases with one more dose. In 6 that grew an oxide or a nitride, it grew no metal, but nothing else either. For 7 precursors, its temperatures of decomposition were a mean 219 K from the published ones (42% of the absolute temperature; +162 K with its sign), or 120 K (23%; +40 K) if their carbon can become graphite, against 85 K for guessing their median. Many of the published ones are only upper bounds, and one is disputed. On the old cases, which are no test of the changes, it grew the metal in 19 of the 24 that did (RPBE in 4, and rev-vdW-DF2 in 2 if every adsorbate crowds every other), and wrongly in 3 of the 11 that didn't. It was off by 78 K (16%; +58 K) in 18 lowest reported temperatures of growth, against 47 K for guessing, and by 267 K (50%; +255 K) in 8 of decomposition, or 126 K (24%; +37 K) with graphite, against 86 K. Temperatures outside 50 to 650 °C count as those ends, and without graphite 9 of the 15 precursors didn't decompose below 650 °C. Most of the processes that grew the metal burn the ligands of Ru, Rh or Ir, and none confirms the model's growth from a chloride, or of a silicide or an aluminide. The model also missed our pass mark on published processes for Co, Cu, Ni, Pt, W and four nitrides, with no silicide or aluminide among them. They were listed beforehand, but the model was then changed after runs on closely related cycles, and a few weren't calculated. In rev-vdW-DF2 it grew the metal in 13 of 15 that did (7 if every adsorbate crowds every other, and 4 in RPBE), though two of those were only a Cu precursor's own decomposition. The count stayed at 13 until more of nitrogen's steps were added, which made it 14, but that came after these results had been seen, so the gain is no test. It grew the metal in just 2 of 12 more that had been set aside as poorer tests. It grew a conducting nitride in 2 of 10 that did, and only from 450 °C. Of 28 that gave an oxide, another nitride or nothing, it wrongly grew the conductor in 11 (4 with that crowding), and nothing in 14. With O₂ or O₃ as the only co-reactant, all 12 processes of Co, Cu, Ni and W really gave oxides, but it gave the metal in 7. It was off by a mean 122 K (23% of the absolute temperature; +89 K with its sign) in 11 lowest reported temperatures of growth, most of all on the nitrides, against 79 K for guessing their median. In 11 temperatures of decomposition, many only bounds and none on Cu or Ni, it was off by 264 K (51%; +264 K), or 135 K (26%; +84 K) with graphite, against 66 K. Those figures count as 650 °C the 2 that didn't grow below that, and the 7 that didn't decompose (1 with graphite)."], "members": [{"member": "NiSi(010)", "note": "Perhaps lower in rev-vdW-DF2, r²SCAN+rVV10, optB88-vdW and RPBE. With shared crowding, 498 K. Any metal from the precursor by itself grows at this compound face's rates, though it would soon cover the face, so such growth may be false. The precursor's carbon has no sink in the model's main runs, so any that stays shuts the face, and limits the growth by assumption. A lack of deposition by the precursor alone, or a window's upper end, is therefore no sign that it's stable. In the other limit, if its carbon can also become graphite with no barrier, which may be too easy, the precursor alone still stops up to 650 °C in rev-vdW-DF2. Other residues, or fragments that don't reach bare C, can still shut the face, so that is no sign of stability either.", "rev-vdW-DF2": 323.0, "r²SCAN+rVV10": 323.0, "optB88-vdW": 323.0, "RPBE": 323.0}, {"member": "NiSi(111)", "note": "With shared crowding, 548 K. The precursor's carbon has no sink in the model's main runs, so any that stays shuts the face, and limits the growth by assumption. A lack of deposition by the precursor alone, or a window's upper end, is therefore no sign that it's stable. In the other limit, if its carbon can also become graphite with no barrier, which may be too easy, the precursor alone still stops up to 650 °C in rev-vdW-DF2. Other residues, or fragments that don't reach bare C, can still shut the face, so that is no sign of stability either. Near or below the simulated amounts of N* and O*, DFT's layers rebuild the face or react, so their saturation is unsure, and a real face may go on reacting.", "rev-vdW-DF2": 373.0, "r²SCAN+rVV10": 373.0, "optB88-vdW": 373.0, "RPBE": 448.0}, {"member": "NiSi₂(111)", "note": "Perhaps lower in rev-vdW-DF2, r²SCAN+rVV10 and optB88-vdW. With shared crowding, 498 K. Any metal from the precursor by itself grows at this compound face's rates, though it would soon cover the face, so such growth may be false. The precursor's carbon has no sink in the model's main runs, so any that stays shuts the face, and limits the growth by assumption. A lack of deposition by the precursor alone, or a window's upper end, is therefore no sign that it's stable. In the other limit, if its carbon can also become graphite with no barrier, which may be too easy, the precursor alone still stops up to 650 °C in rev-vdW-DF2. Other residues, or fragments that don't reach bare C, can still shut the face, so that is no sign of stability either. Near or below the simulated amounts of N* and O*, DFT's layers rebuild the face or react, so their saturation is unsure, and a real face may go on reacting.", "rev-vdW-DF2": 323.0, "r²SCAN+rVV10": 323.0, "optB88-vdW": 323.0, "RPBE": 548.0}, {"member": "δ-Ni₂Si(100)", "note": "With shared crowding, 473 K. As the precursor lands, a ligand already lets go of much of its hold on the metal, so its binding includes that, and its first barriers aren't those of the whole molecule. Whether a search finds such a form is partly chance, and can make similar precursors' binding differ by over 2 eV. The precursor's carbon has no sink in the model's main runs, so any that stays shuts the face, and limits the growth by assumption. A lack of deposition by the precursor alone, or a window's upper end, is therefore no sign that it's stable. In the other limit, if its carbon can also become graphite with no barrier, which may be too easy, the precursor alone first goes on depositing at 475 °C in rev-vdW-DF2. Only bare C atoms and chains become graphite, so any other fragments can jam the face, and delay that by over 100 K.", "rev-vdW-DF2": 398.0, "r²SCAN+rVV10": 423.0, "optB88-vdW": 373.0, "RPBE": 373.0}], "agreement": {"margin": 25.0, "all methods but RPBE": {"on_each_member's_sign": {"agree": 4, "disagree": 0}, "on_each_pair's_order": {"agree": 4, "disagree": 0, "too_close_to_tell": 2}}, "all methods": {"on_each_member's_sign": {"agree": 4, "disagree": 0}, "on_each_pair's_order": {"agree": 2, "disagree": 3, "too_close_to_tell": 1}}, "r²SCAN+rVV10 against rev-vdW-DF2": {"on_each_member's_sign": {"agree": 4, "disagree": 0}, "on_each_pair's_order": {"agree": 4, "disagree": 0, "too_close_to_tell": 2}, "mean_difference": 6.25, "mean_absolute_difference_as_percent_of_the_mean_size": 1.8, "mean_absolute_difference_in_changes_between_members_as_percent_of_their_mean_size": 27.3}, "optB88-vdW against rev-vdW-DF2": {"on_each_member's_sign": {"agree": 4, "disagree": 0}, "on_each_pair's_order": {"agree": 4, "disagree": 0, "too_close_to_tell": 2}, "mean_difference": -6.25, "mean_absolute_difference_as_percent_of_the_mean_size": 1.8, "mean_absolute_difference_in_changes_between_members_as_percent_of_their_mean_size": 27.3}, "RPBE against rev-vdW-DF2": {"on_each_member's_sign": {"agree": 4, "disagree": 0}, "on_each_pair's_order": {"agree": 2, "disagree": 2, "too_close_to_tell": 2}, "mean_difference": 68.8, "mean_absolute_difference_as_percent_of_the_mean_size": 22.9, "mean_absolute_difference_in_changes_between_members_as_percent_of_their_mean_size": 300.0}}}, {"quantity": "the lowest temperature at which the precursor by itself goes on depositing if its carbon can also become graphite with no barrier, in K", "methods_and_checks": ["Our own mean-field simulations of thermal ALD on one face of the film, every 25 °C from 50 to 650 °C, with rate constants from plane-wave DFT: rev-vdW-DF2's structures and vibrations, and each functional's single points. Doses are 10 Pa of the precursor for 2 s and 100 Pa of each co-reactant for 10 s. optB88-vdW is close kin to rev-vdW-DF2, and RPBE has no dispersion, which can give a molecule a false barrier to landing. The model has only the film's own surface and buries free carbon only where a quantity says so, so it can miss the decomposition that ends a real window. It assumes that by-products never return, so that an uphill cycle can run, that a dose of Si or B limits itself, and that just one layer of a compound film can react in a cycle, and mixes freely. It also assumes that H and a co-reactant's own species don't crowd the precursor's, though in DFT's layers they do. Many windows rest on that, so a note gives rev-vdW-DF2's value with shared crowding where it differs. Each cycle has its own list of steps, whose choice can change a carbon-bearing precursor's growth hundreds of times, and decide whether there is any. A full layer can jam, since a step's products need their whole size in it, which can give a false lack of growth. Growth can be very sensitive to those sizes: making one residue 7% smaller cut one cycle's a hundredfold, and giving fragments that differ only in H their own sizes, in place of one, moved some onsets by over 200 K, in several functionals alike. Growth counts as the film's where it's near its composition, the precursor doesn't go on depositing with its residues, and no one foreign solid stays favoured, with over one atom a nm² of its foreign elements on the face, through all the doses (in unlimited growth, the precursor's) of the last cycle, or of most of the last ones where they swing. One usually is after some dose, so a real film may be impure. Growth doesn't count as self-limited where a longer dose of the precursor, or of a co-reactant with Al or Zn, was found to raise the deposit steeply, to several layers. All four functionals put every checked deposition from a halide, a carbonyl or RuO4 too far uphill, by about half of its enthalpy's mean size, so a lack of growth, or etching, may be false even where they agree. This model missed our pass mark against published processes (70% of each outcome right, and temperatures within 50 K, better than guessing their median and 75% in order). So did an earlier version, whose cases guided its changes. It ran at its own doses, on flat faces, and is fitted to no case, but wasn't built blind to any. Growth counted, self-limited or not, at any temperature that the paper tried, unless one foreign solid stayed favoured. The figures are rev-vdW-DF2's. Its new cases are too few for a pass. Of 6 processes that grew the metal, it grew it in 3, but all of those are just old cases with one more dose. In 6 that grew an oxide or a nitride, it grew no metal, but nothing else either. For 7 precursors, its temperatures of decomposition were a mean 219 K from the published ones (42% of the absolute temperature; +162 K with its sign), or 120 K (23%; +40 K) if their carbon can become graphite, against 85 K for guessing their median. Many of the published ones are only upper bounds, and one is disputed. On the old cases, which are no test of the changes, it grew the metal in 19 of the 24 that did (RPBE in 4, and rev-vdW-DF2 in 2 if every adsorbate crowds every other), and wrongly in 3 of the 11 that didn't. It was off by 78 K (16%; +58 K) in 18 lowest reported temperatures of growth, against 47 K for guessing, and by 267 K (50%; +255 K) in 8 of decomposition, or 126 K (24%; +37 K) with graphite, against 86 K. Temperatures outside 50 to 650 °C count as those ends, and without graphite 9 of the 15 precursors didn't decompose below 650 °C. Most of the processes that grew the metal burn the ligands of Ru, Rh or Ir, and none confirms the model's growth from a chloride, or of a silicide or an aluminide. The model also missed our pass mark on published processes for Co, Cu, Ni, Pt, W and four nitrides, with no silicide or aluminide among them. They were listed beforehand, but the model was then changed after runs on closely related cycles, and a few weren't calculated. In rev-vdW-DF2 it grew the metal in 13 of 15 that did (7 if every adsorbate crowds every other, and 4 in RPBE), though two of those were only a Cu precursor's own decomposition. The count stayed at 13 until more of nitrogen's steps were added, which made it 14, but that came after these results had been seen, so the gain is no test. It grew the metal in just 2 of 12 more that had been set aside as poorer tests. It grew a conducting nitride in 2 of 10 that did, and only from 450 °C. Of 28 that gave an oxide, another nitride or nothing, it wrongly grew the conductor in 11 (4 with that crowding), and nothing in 14. With O₂ or O₃ as the only co-reactant, all 12 processes of Co, Cu, Ni and W really gave oxides, but it gave the metal in 7. It was off by a mean 122 K (23% of the absolute temperature; +89 K with its sign) in 11 lowest reported temperatures of growth, most of all on the nitrides, against 79 K for guessing their median. In 11 temperatures of decomposition, many only bounds and none on Cu or Ni, it was off by 264 K (51%; +264 K), or 135 K (26%; +84 K) with graphite, against 66 K. Those figures count as 650 °C the 2 that didn't grow below that, and the 7 that didn't decompose (1 with graphite)."], "members": [{"member": "NiSi(010)", "note": "No temperature can be given in rev-vdW-DF2, r²SCAN+rVV10, optB88-vdW and RPBE. Any metal from the precursor by itself grows at this compound face's rates, though it would soon cover the face, so such growth may be false. The precursor's carbon has no sink in the model's main runs, so any that stays shuts the face, and limits the growth by assumption. A lack of deposition by the precursor alone, or a window's upper end, is therefore no sign that it's stable. In the other limit, if its carbon can also become graphite with no barrier, which may be too easy, the precursor alone still stops up to 650 °C in rev-vdW-DF2. Other residues, or fragments that don't reach bare C, can still shut the face, so that is no sign of stability either."}, {"member": "NiSi(111)", "note": "No temperature can be given in rev-vdW-DF2, r²SCAN+rVV10, optB88-vdW and RPBE. With shared crowding, 798 K. The precursor's carbon has no sink in the model's main runs, so any that stays shuts the face, and limits the growth by assumption. A lack of deposition by the precursor alone, or a window's upper end, is therefore no sign that it's stable. In the other limit, if its carbon can also become graphite with no barrier, which may be too easy, the precursor alone still stops up to 650 °C in rev-vdW-DF2. Other residues, or fragments that don't reach bare C, can still shut the face, so that is no sign of stability either. Near or below the simulated amounts of N* and O*, DFT's layers rebuild the face or react, so their saturation is unsure, and a real face may go on reacting."}, {"member": "NiSi₂(111)", "note": "No temperature can be given in rev-vdW-DF2, optB88-vdW and RPBE. With shared crowding, 898 K. Any metal from the precursor by itself grows at this compound face's rates, though it would soon cover the face, so such growth may be false. The precursor's carbon has no sink in the model's main runs, so any that stays shuts the face, and limits the growth by assumption. A lack of deposition by the precursor alone, or a window's upper end, is therefore no sign that it's stable. In the other limit, if its carbon can also become graphite with no barrier, which may be too easy, the precursor alone still stops up to 650 °C in rev-vdW-DF2. Other residues, or fragments that don't reach bare C, can still shut the face, so that is no sign of stability either. Near or below the simulated amounts of N* and O*, DFT's layers rebuild the face or react, so their saturation is unsure, and a real face may go on reacting.", "r²SCAN+rVV10": 923.0}, {"member": "δ-Ni₂Si(100)", "note": "With shared crowding, 723 K. As the precursor lands, a ligand already lets go of much of its hold on the metal, so its binding includes that, and its first barriers aren't those of the whole molecule. Whether a search finds such a form is partly chance, and can make similar precursors' binding differ by over 2 eV. The precursor's carbon has no sink in the model's main runs, so any that stays shuts the face, and limits the growth by assumption. A lack of deposition by the precursor alone, or a window's upper end, is therefore no sign that it's stable. In the other limit, if its carbon can also become graphite with no barrier, which may be too easy, the precursor alone first goes on depositing at 475 °C in rev-vdW-DF2. Only bare C atoms and chains become graphite, so any other fragments can jam the face, and delay that by over 100 K.", "rev-vdW-DF2": 748.0, "r²SCAN+rVV10": 748.0, "optB88-vdW": 748.0, "RPBE": 698.0}]}, {"quantity": "the width of the film's window of self-limited growth up to 400 °C, in K (25 for each temperature in it)", "methods_and_checks": ["Our own mean-field simulations of thermal ALD on one face of the film, every 25 °C from 50 to 650 °C, with rate constants from plane-wave DFT: rev-vdW-DF2's structures and vibrations, and each functional's single points. Doses are 10 Pa of the precursor for 2 s and 100 Pa of each co-reactant for 10 s. optB88-vdW is close kin to rev-vdW-DF2, and RPBE has no dispersion, which can give a molecule a false barrier to landing. The model has only the film's own surface and buries free carbon only where a quantity says so, so it can miss the decomposition that ends a real window. It assumes that by-products never return, so that an uphill cycle can run, that a dose of Si or B limits itself, and that just one layer of a compound film can react in a cycle, and mixes freely. It also assumes that H and a co-reactant's own species don't crowd the precursor's, though in DFT's layers they do. Many windows rest on that, so a note gives rev-vdW-DF2's value with shared crowding where it differs. Each cycle has its own list of steps, whose choice can change a carbon-bearing precursor's growth hundreds of times, and decide whether there is any. A full layer can jam, since a step's products need their whole size in it, which can give a false lack of growth. Growth can be very sensitive to those sizes: making one residue 7% smaller cut one cycle's a hundredfold, and giving fragments that differ only in H their own sizes, in place of one, moved some onsets by over 200 K, in several functionals alike. Growth counts as the film's where it's near its composition, the precursor doesn't go on depositing with its residues, and no one foreign solid stays favoured, with over one atom a nm² of its foreign elements on the face, through all the doses (in unlimited growth, the precursor's) of the last cycle, or of most of the last ones where they swing. One usually is after some dose, so a real film may be impure. Growth doesn't count as self-limited where a longer dose of the precursor, or of a co-reactant with Al or Zn, was found to raise the deposit steeply, to several layers. All four functionals put every checked deposition from a halide, a carbonyl or RuO4 too far uphill, by about half of its enthalpy's mean size, so a lack of growth, or etching, may be false even where they agree. This model missed our pass mark against published processes (70% of each outcome right, and temperatures within 50 K, better than guessing their median and 75% in order). So did an earlier version, whose cases guided its changes. It ran at its own doses, on flat faces, and is fitted to no case, but wasn't built blind to any. Growth counted, self-limited or not, at any temperature that the paper tried, unless one foreign solid stayed favoured. The figures are rev-vdW-DF2's. Its new cases are too few for a pass. Of 6 processes that grew the metal, it grew it in 3, but all of those are just old cases with one more dose. In 6 that grew an oxide or a nitride, it grew no metal, but nothing else either. For 7 precursors, its temperatures of decomposition were a mean 219 K from the published ones (42% of the absolute temperature; +162 K with its sign), or 120 K (23%; +40 K) if their carbon can become graphite, against 85 K for guessing their median. Many of the published ones are only upper bounds, and one is disputed. On the old cases, which are no test of the changes, it grew the metal in 19 of the 24 that did (RPBE in 4, and rev-vdW-DF2 in 2 if every adsorbate crowds every other), and wrongly in 3 of the 11 that didn't. It was off by 78 K (16%; +58 K) in 18 lowest reported temperatures of growth, against 47 K for guessing, and by 267 K (50%; +255 K) in 8 of decomposition, or 126 K (24%; +37 K) with graphite, against 86 K. Temperatures outside 50 to 650 °C count as those ends, and without graphite 9 of the 15 precursors didn't decompose below 650 °C. Most of the processes that grew the metal burn the ligands of Ru, Rh or Ir, and none confirms the model's growth from a chloride, or of a silicide or an aluminide. The model also missed our pass mark on published processes for Co, Cu, Ni, Pt, W and four nitrides, with no silicide or aluminide among them. They were listed beforehand, but the model was then changed after runs on closely related cycles, and a few weren't calculated. In rev-vdW-DF2 it grew the metal in 13 of 15 that did (7 if every adsorbate crowds every other, and 4 in RPBE), though two of those were only a Cu precursor's own decomposition. The count stayed at 13 until more of nitrogen's steps were added, which made it 14, but that came after these results had been seen, so the gain is no test. It grew the metal in just 2 of 12 more that had been set aside as poorer tests. It grew a conducting nitride in 2 of 10 that did, and only from 450 °C. Of 28 that gave an oxide, another nitride or nothing, it wrongly grew the conductor in 11 (4 with that crowding), and nothing in 14. With O₂ or O₃ as the only co-reactant, all 12 processes of Co, Cu, Ni and W really gave oxides, but it gave the metal in 7. It was off by a mean 122 K (23% of the absolute temperature; +89 K with its sign) in 11 lowest reported temperatures of growth, most of all on the nitrides, against 79 K for guessing their median. In 11 temperatures of decomposition, many only bounds and none on Cu or Ni, it was off by 264 K (51%; +264 K), or 135 K (26%; +84 K) with graphite, against 66 K. Those figures count as 650 °C the 2 that didn't grow below that, and the 7 that didn't decompose (1 with graphite)."], "members": [{"member": "NiSi(010)", "note": "Any metal from the precursor by itself grows at this compound face's rates, though it would soon cover the face, so such growth may be false. The precursor's carbon has no sink in the model's main runs, so any that stays shuts the face, and limits the growth by assumption. A lack of deposition by the precursor alone, or a window's upper end, is therefore no sign that it's stable. In the other limit, if its carbon can also become graphite with no barrier, which may be too easy, the precursor alone still stops up to 650 °C in rev-vdW-DF2. Other residues, or fragments that don't reach bare C, can still shut the face, so that is no sign of stability either.", "rev-vdW-DF2": 0.0, "r²SCAN+rVV10": 0.0, "optB88-vdW": 0.0, "RPBE": 0.0}, {"member": "NiSi(111)", "note": "The precursor's carbon has no sink in the model's main runs, so any that stays shuts the face, and limits the growth by assumption. A lack of deposition by the precursor alone, or a window's upper end, is therefore no sign that it's stable. In the other limit, if its carbon can also become graphite with no barrier, which may be too easy, the precursor alone still stops up to 650 °C in rev-vdW-DF2. Other residues, or fragments that don't reach bare C, can still shut the face, so that is no sign of stability either. Near or below the simulated amounts of N* and O*, DFT's layers rebuild the face or react, so their saturation is unsure, and a real face may go on reacting.", "rev-vdW-DF2": 0.0, "r²SCAN+rVV10": 0.0, "optB88-vdW": 0.0, "RPBE": 0.0}, {"member": "NiSi₂(111)", "note": "Any metal from the precursor by itself grows at this compound face's rates, though it would soon cover the face, so such growth may be false. The precursor's carbon has no sink in the model's main runs, so any that stays shuts the face, and limits the growth by assumption. A lack of deposition by the precursor alone, or a window's upper end, is therefore no sign that it's stable. In the other limit, if its carbon can also become graphite with no barrier, which may be too easy, the precursor alone still stops up to 650 °C in rev-vdW-DF2. Other residues, or fragments that don't reach bare C, can still shut the face, so that is no sign of stability either. Near or below the simulated amounts of N* and O*, DFT's layers rebuild the face or react, so their saturation is unsure, and a real face may go on reacting.", "rev-vdW-DF2": 0.0, "r²SCAN+rVV10": 0.0, "optB88-vdW": 0.0, "RPBE": 0.0}, {"member": "δ-Ni₂Si(100)", "note": "As the precursor lands, a ligand already lets go of much of its hold on the metal, so its binding includes that, and its first barriers aren't those of the whole molecule. Whether a search finds such a form is partly chance, and can make similar precursors' binding differ by over 2 eV. The precursor's carbon has no sink in the model's main runs, so any that stays shuts the face, and limits the growth by assumption. A lack of deposition by the precursor alone, or a window's upper end, is therefore no sign that it's stable. In the other limit, if its carbon can also become graphite with no barrier, which may be too easy, the precursor alone first goes on depositing at 475 °C in rev-vdW-DF2. Only bare C atoms and chains become graphite, so any other fragments can jam the face, and delay that by over 100 K. Near or below the simulated amounts of Si*, DFT's layers rebuild the face or react, so their saturation is unsure, and a real face may go on reacting.", "rev-vdW-DF2": 0.0, "r²SCAN+rVV10": 0.0, "optB88-vdW": 0.0, "RPBE": 0.0}], "agreement": {"margin": 25.0, "all methods but RPBE": {"on_each_member's_sign": {"agree": 0, "disagree": 0, "too_close_to_tell": 4}, "on_each_pair's_order": {"agree": 0, "disagree": 0, "too_close_to_tell": 6}}, "all methods": {"on_each_member's_sign": {"agree": 0, "disagree": 0, "too_close_to_tell": 4}, "on_each_pair's_order": {"agree": 0, "disagree": 0, "too_close_to_tell": 6}}, "r²SCAN+rVV10 against rev-vdW-DF2": {"on_each_member's_sign": {"agree": 0, "disagree": 0, "too_close_to_tell": 4}, "on_each_pair's_order": {"agree": 0, "disagree": 0, "too_close_to_tell": 6}, "mean_difference": 0.0, "mean_absolute_difference_as_percent_of_the_mean_size": null, "mean_absolute_difference_in_changes_between_members_as_percent_of_their_mean_size": null}, "optB88-vdW against rev-vdW-DF2": {"on_each_member's_sign": {"agree": 0, "disagree": 0, "too_close_to_tell": 4}, "on_each_pair's_order": {"agree": 0, "disagree": 0, "too_close_to_tell": 6}, "mean_difference": 0.0, "mean_absolute_difference_as_percent_of_the_mean_size": null, "mean_absolute_difference_in_changes_between_members_as_percent_of_their_mean_size": null}, "RPBE against rev-vdW-DF2": {"on_each_member's_sign": {"agree": 0, "disagree": 0, "too_close_to_tell": 4}, "on_each_pair's_order": {"agree": 0, "disagree": 0, "too_close_to_tell": 6}, "mean_difference": 0.0, "mean_absolute_difference_as_percent_of_the_mean_size": null, "mean_absolute_difference_in_changes_between_members_as_percent_of_their_mean_size": null}}}]}